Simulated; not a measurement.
{"material": "amorphous Sb₁₁Ge₈Te₆₉.₇Se₁₁.₃", "family": "chalcogenide glasses", "design": {"Ge": 8, "As": 0, "Sb": 11, "Si": 0, "Ga": 0, "chalcogens": {"Te": 86, "Se": 14}}, "nominal_atomic_percent": {"Sb": 11, "Ge": 8, "Te": 69.66, "Se": 11.34}, "method": "One small cell of this glass, which a learned potential quenched from the melt. r²SCAN-D3 in the DFT code relaxed the atoms without spin, in a cell whose volume the potential had set, and HSE06 was run on the result. A gap lies between a cell's highest filled and lowest empty levels at Γ. The gap without tail states leaves about four orbitals per hundred atoms out of each band. The formation energy is from the elements' crystals, with no correction. The quench is many orders of magnitude faster than any real melt's, and the glass has no hydrogen or pores, so a deposited film may be denser or lighter. This composition may crystallise or unmix when it is really melted. In tests r²SCAN-D3 lowered the potential's resting cells by 20 to 75 meV/atom, so the potential's structures are approximate.", "check_against_measurements": "None of these values has been checked against measurements.", "atoms_in_the_cell": {"Ge": 7, "Sb": 8, "Se": 9, "Te": 55}, "shows_crystalline_order": false, "formation_energy_ev_per_atom": 0.026, "r2scan_gap_ev": 0.32, "r2scan_gap_without_tail_states_ev": 0.975, "hse06_gap_ev": 0.432, "hse06_gap_without_tail_states_ev": 1.297, "relaxation": {"converged": true, "steps": 23, "energy_change_ev": -3.513, "largest_force_left_ev_per_angstrom": 0.05}, "structure_from_the_learned_potential": {"cubic_cell_side_angstrom": 14.003, "positions_angstrom": {"Ge": [[0.984, 0.226, 2.925], [11.271, 9.346, 8.502], [1.46, 7.819, 10.531], [4.669, 8.855, 9.438], [4.332, 5.509, 7.519], [7.441, 10.735, 7.769], [1.479, 5.889, 1.547]], "Sb": [[8.444, 7.215, 2.514], [9.683, 12.496, 5.783], [11.851, 13.748, 1.689], [11.893, 3.502, 2.895], [2.751, 0.412, 11.072], [4.934, 6.828, 3.894], [8.876, 4.001, 10.277], [9.468, 8.858, 13.197]], "Se": [[5.598, 9.333, 7.295], [7.248, 12.817, 6.646], [13.878, 1.458, 1.208], [2.428, 9.598, 9.219], [9.189, 12.642, 13.409], [13.225, 5.622, 0.752], [7.563, 9.141, 0.931], [7.036, 8.217, 4.52], [11.516, 12.92, 13.178]], "Te": [[2.157, 4.071, 3.3], [11.021, 9.417, 3.298], [8.102, 10.887, 10.28], [6.847, 13.486, 2.506], [13.201, 8.872, 11.537], [11.868, 3.719, 7.811], [3.588, 0.35, 2.886], [8.528, 6.348, 8.687], [13.535, 8.911, 7.294], [9.201, 11.907, 2.988], [0.341, 12.899, 10.56], [0.054, 4.653, 5.127], [1.519, 3.678, 9.739], [9.584, 4.573, 4.353], [2.956, 7.24, 6.188], [3.244, 12.836, 13.357], [3.166, 5.521, 13.598], [5.744, 10.053, 11.484], [7.807, 1.881, 3.499], [3.05, 13.727, 7.014], [0.313, 1.012, 5.356], [11.616, 1.177, 4.627], [1.141, 11.073, 12.615], [9.981, 2.405, 0.929], [9.957, 6.069, 13.738], [0.421, 6.046, 8.713], [13.605, 4.316, 12.52], [12.786, 7.083, 4.071], [4.481, 13.041, 9.303], [5.571, 2.539, 5.171], [10.833, 6.405, 6.078], [10.816, 7.36, 10.14], [12.967, 1.31, 9.04], [3.13, 3.175, 7.491], [7.594, 5.157, 12.613], [4.085, 8.995, 2.184], [6.602, 2.488, 9.448], [3.826, 2.568, 1.237], [4.934, 2.956, 11.642], [6.378, 5.384, 1.78], [2.872, 8.157, 12.848], [11.416, 2.625, 12.449], [11.843, 9.425, 0.653], [13.959, 11.907, 2.438], [1.434, 8.303, 2.601], [6.111, 1.214, 13.516], [9.444, 2.415, 7.371], [8.257, 0.471, 11.807], [13.615, 11.553, 6.383], [9.521, 9.63, 6.512], [10.472, 0.019, 8.855], [11.444, 11.435, 10.075], [2.329, 11.323, 5.857], [6.624, 4.86, 6.338], [4.731, 6.29, 9.974]]}}, "structure_relaxed_by_dft": {"cubic_cell_side_angstrom": 14.003, "positions_angstrom": {"Ge": [[0.589, 0.022, 3.085], [11.424, 9.111, 8.256], [1.709, 7.929, 10.668], [4.713, 9.007, 9.213], [4.275, 5.63, 7.026], [7.627, 10.834, 7.786], [1.329, 5.712, 1.762]], "Sb": [[8.427, 7.416, 2.229], [10.012, 12.423, 5.46], [11.455, 13.641, 1.564], [12.204, 3.308, 2.663], [2.672, 0.513, 11.376], [4.861, 6.863, 3.53], [8.82, 4.053, 10.467], [9.715, 9.135, 12.998]], "Se": [[5.571, 9.82, 7.159], [7.757, 12.951, 6.682], [13.683, 1.298, 1.247], [2.457, 9.731, 9.27], [8.738, 12.876, 13.295], [12.992, 5.476, 1.387], [7.723, 9.421, 0.569], [6.899, 8.371, 4.14], [11.057, 12.685, 13.12]], "Te": [[2.474, 3.944, 3.36], [10.654, 9.239, 3.319], [7.96, 11.271, 10.298], [6.764, 13.723, 2.83], [13.602, 8.856, 11.905], [11.992, 3.315, 7.834], [3.215, 0.082, 3.087], [8.287, 6.697, 9.427], [13.68, 8.839, 6.892], [8.892, 11.716, 2.936], [0.446, 12.734, 11.227], [0.312, 4.6, 5.509], [1.257, 3.698, 10.157], [9.92, 4.979, 3.844], [3.104, 7.563, 5.791], [3.977, 12.803, 13.115], [2.474, 5.343, 13.406], [6.014, 9.58, 11.406], [7.994, 2.095, 3.562], [3.602, 13.889, 6.875], [13.78, 0.851, 5.502], [10.488, 1.182, 4.723], [1.612, 10.897, 12.994], [10.244, 2.835, 0.633], [9.964, 6.324, 13.375], [0.911, 6.135, 8.865], [13.691, 4.261, 12.426], [12.708, 6.801, 5.051], [4.351, 13.283, 9.483], [5.776, 2.472, 5.53], [10.52, 5.65, 6.553], [11.216, 6.798, 9.498], [12.922, 1.052, 9.499], [3.225, 3.271, 7.119], [7.29, 5.779, 12.847], [3.742, 9.157, 2.033], [6.374, 2.858, 9.643], [3.445, 2.196, 1.264], [4.877, 3.241, 11.955], [6.509, 5.032, 1.396], [3.299, 8.033, 12.84], [11.721, 2.176, 12.216], [11.915, 9.137, 0.851], [13.539, 11.792, 2.297], [1.161, 8.247, 2.372], [6.262, 1.484, 13.635], [9.318, 2.585, 7.981], [8.017, 0.696, 11.503], [13.739, 12.174, 6.294], [9.388, 9.249, 6.591], [10.715, 13.363, 8.998], [11.853, 10.971, 10.08], [2.432, 11.693, 5.721], [6.517, 5.148, 5.657], [4.99, 6.389, 9.438]]}}, "run_times": ["a learned potential's quench at 0.5 K/ps in LAMMPS, 4 melts to a run, 4 runs (399 to 401 atoms): 4,195 to 4,551 s each on 4 vCPUs (AMD EPYC).", "a learned potential's quench of 6 small cells in LAMMPS (77 atoms): 323 s on 4 vCPUs (AMD EPYC).", "r²SCAN-D3 relaxation, 6 runs (77 to 81 atoms): 315 to 633 s each on 16 vCPUs (Intel Xeon).", "r²SCAN-D3 single point, 6 runs (77 to 81 atoms): 15 to 26 s each on 16 vCPUs (Intel Xeon).", "HSE06 single point, 6 runs (77 to 81 atoms): 53 to 77 s each on 16 vCPUs (Intel Xeon)."]}